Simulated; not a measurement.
{"material": "amorphous As₁₂Ge₁₀Te₇₈", "family": "chalcogenide glasses", "design": {"Ge": 10, "As": 12, "Sb": 0, "Si": 0, "Ga": 0, "chalcogens": {"Te": 100}}, "nominal_atomic_percent": {"As": 12, "Ge": 10, "Te": 78.0}, "method": "One small cell of this glass, which a learned potential quenched from the melt. r²SCAN-D3 in the DFT code relaxed the atoms without spin, in a cell whose volume the potential had set, and HSE06 was run on the result. A gap lies between a cell's highest filled and lowest empty levels at Γ. The gap without tail states leaves about four orbitals per hundred atoms out of each band. The formation energy is from the elements' crystals, with no correction. The quench is many orders of magnitude faster than any real melt's, and the glass has no hydrogen or pores, so a deposited film may be denser or lighter. This composition may crystallise or unmix when it is really melted. In tests r²SCAN-D3 lowered the potential's resting cells by 20 to 75 meV/atom, so the potential's structures are approximate.", "check_against_measurements": "None of these values has been checked against measurements.", "atoms_in_the_cell": {"As": 10, "Ge": 8, "Te": 64}, "shows_crystalline_order": false, "formation_energy_ev_per_atom": 0.082, "r2scan_gap_ev": 0.657, "r2scan_gap_without_tail_states_ev": 1.019, "hse06_gap_ev": 0.952, "hse06_gap_without_tail_states_ev": 1.367, "relaxation": {"converged": true, "steps": 23, "energy_change_ev": -3.319, "largest_force_left_ev_per_angstrom": 0.049}, "structure_from_the_learned_potential": {"cubic_cell_side_angstrom": 14.224, "positions_angstrom": {"As": [[14.031, 4.61, 8.273], [7.478, 4.592, 1.46], [2.097, 10.806, 13.568], [7.273, 11.675, 1.78], [0.814, 0.807, 2.677], [10.766, 0.577, 8.731], [7.547, 13.26, 6.809], [6.334, 4.278, 8.298], [8.454, 5.427, 13.506], [11.623, 11.081, 7.883]], "Ge": [[6.148, 6.029, 6.554], [8.751, 4.401, 7.536], [1.405, 9.443, 2.557], [6.72, 2.76, 4.921], [13.298, 6.938, 7.758], [0.589, 8.428, 11.228], [13.405, 5.138, 4.354], [12.764, 8.569, 14.199]], "Te": [[7.417, 9.046, 2.238], [11.086, 7.489, 9.016], [3.075, 12.94, 12.312], [4.219, 1.814, 10.598], [4.965, 3.935, 0.843], [4.995, 11.328, 9.334], [8.666, 1.703, 9.854], [1.948, 1.09, 8.581], [2.622, 3.92, 11.54], [1.953, 2.628, 14.059], [13.857, 14.218, 6.914], [6.731, 13.779, 9.294], [4.8, 8.097, 7.322], [9.206, 9.878, 5.085], [6.408, 0.856, 3.173], [5.267, 13.24, 5.392], [9.048, 12.332, 3.695], [0.917, 8.653, 8.604], [2.118, 2.346, 4.375], [1.537, 4.79, 3.237], [8.632, 6.709, 6.239], [1.978, 8.506, 4.9], [3.557, 10.542, 1.53], [1.562, 12.904, 4.054], [11.666, 6.612, 12.881], [12.924, 3.366, 6.243], [10.866, 12.489, 9.986], [10.406, 4.812, 9.557], [2.185, 4.87, 7.213], [5.293, 2.248, 7.043], [13.791, 11.264, 2.894], [12.966, 7.57, 5.242], [12.385, 1.983, 10.308], [11.194, 13.872, 1.566], [8.461, 2.152, 1.163], [4.705, 9.058, 4.672], [8.946, 12.0, 13.988], [7.775, 10.673, 7.328], [14.099, 5.921, 11.754], [6.691, 7.25, 10.276], [3.389, 11.997, 7.231], [0.641, 7.448, 1.063], [7.124, 10.996, 12.12], [3.032, 8.864, 12.047], [0.332, 0.277, 10.722], [3.324, 6.02, 9.442], [8.69, 8.833, 11.344], [11.449, 12.841, 5.885], [0.02, 11.542, 7.904], [9.251, 2.679, 5.617], [4.085, 6.567, 1.176], [11.339, 9.29, 2.035], [13.206, 10.287, 12.255], [12.518, 1.223, 3.486], [5.502, 5.034, 4.263], [6.19, 7.959, 14.221], [4.947, 13.716, 14.205], [6.14, 1.586, 12.792], [6.546, 4.87, 11.803], [11.725, 4.622, 2.416], [9.976, 3.272, 13.234], [9.979, 6.758, 2.304], [13.066, 14.08, 13.679], [13.418, 2.618, 13.851]]}}, "structure_relaxed_by_dft": {"cubic_cell_side_angstrom": 14.224, "positions_angstrom": {"As": [[13.937, 4.605, 8.138], [7.675, 4.808, 1.313], [2.055, 10.754, 13.632], [6.713, 11.589, 2.223], [1.062, 0.465, 2.539], [10.652, 0.328, 8.607], [7.404, 13.331, 6.656], [6.509, 4.477, 8.352], [8.583, 5.06, 13.224], [11.656, 11.058, 7.664]], "Ge": [[6.086, 6.137, 6.57], [8.8, 4.692, 7.419], [1.337, 9.404, 2.67], [6.631, 2.931, 5.066], [13.218, 6.952, 7.665], [0.583, 8.47, 11.086], [13.363, 5.172, 4.235], [12.758, 8.482, 14.038]], "Te": [[7.361, 9.059, 2.756], [11.1, 7.547, 8.968], [3.403, 12.818, 12.572], [4.633, 1.551, 11.207], [5.187, 4.018, 0.679], [5.585, 11.03, 9.256], [8.969, 1.953, 9.777], [2.752, 0.038, 8.863], [2.739, 3.502, 11.833], [1.21, 2.587, 13.998], [14.061, 14.164, 6.836], [6.778, 13.563, 9.212], [4.362, 7.789, 7.611], [9.707, 10.599, 4.864], [6.227, 0.981, 3.36], [5.043, 13.635, 5.393], [8.616, 12.826, 3.606], [0.921, 8.6, 8.482], [2.021, 2.158, 4.323], [1.568, 4.64, 3.316], [8.474, 7.144, 6.465], [2.175, 8.372, 4.924], [3.451, 10.507, 1.604], [1.427, 12.751, 4.311], [11.633, 6.47, 12.798], [12.753, 3.481, 6.098], [10.636, 12.225, 9.82], [10.546, 4.8, 9.382], [2.099, 4.748, 7.13], [5.502, 2.33, 7.33], [13.621, 11.111, 3.127], [13.042, 7.581, 5.121], [13.081, 1.19, 9.302], [11.313, 13.847, 1.21], [8.983, 2.525, 1.618], [4.606, 9.745, 5.239], [8.169, 12.246, 0.187], [7.699, 10.672, 6.917], [14.104, 5.986, 11.629], [7.5, 7.457, 10.358], [3.54, 11.663, 7.408], [0.702, 7.554, 0.919], [6.674, 11.108, 12.361], [3.003, 9.026, 11.895], [1.032, 13.814, 10.95], [3.294, 5.716, 9.44], [8.728, 9.195, 12.06], [11.639, 12.959, 5.836], [0.065, 11.347, 7.86], [9.225, 3.013, 5.456], [4.179, 6.641, 1.254], [11.242, 9.617, 1.567], [13.079, 10.162, 12.055], [12.744, 1.246, 2.9], [5.485, 5.146, 4.242], [6.478, 7.879, 0.389], [4.125, 14.094, 0.734], [6.236, 1.243, 13.541], [6.289, 5.6, 12.086], [11.894, 5.019, 2.098], [9.153, 2.442, 12.923], [10.14, 7.074, 2.365], [12.417, 14.141, 12.878], [12.867, 2.637, 13.021]]}}, "run_times": ["a learned potential's quench at 0.5 K/ps in LAMMPS, 4 melts to a run, 4 runs (400 atoms): 5,175 to 5,697 s each on 4 vCPUs (AMD EPYC).", "a learned potential's quench of 6 small cells in LAMMPS (81 atoms): 229 s on 4 vCPUs (AMD EPYC).", "r²SCAN-D3 relaxation, 6 runs (81 to 82 atoms): 237 to 397 s each on 16 vCPUs (AMD EPYC).", "r²SCAN-D3 single point, 6 runs (81 to 82 atoms): 14 to 18 s each on 16 vCPUs (AMD EPYC).", "HSE06 single point, 6 runs (81 to 82 atoms): 42 to 81 s each on 16 vCPUs (AMD EPYC, Intel Xeon)."]}